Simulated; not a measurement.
{"formula": "FrRu2O8", "space_group": "R-3m", "property": "plasma frequency and Fermi velocity", "method": {"name": "r²SCAN", "program": "The DFT code and BoltzTraP2 26.3.1", "known_error": "In our tests on 28 metals, its plasma frequencies missed the measured ones by 13% in the median and were mostly too high, most of all in the magnets Fe and FeSn, at 1.7 and 2.6 times the measured."}, "notes": ["BoltzTraP2 interpolated the bands from 753 irreducible k-points. The sums over the Fermi surface are at 300 K, without spin–orbit coupling. The plasma frequency is Drude's, unscreened. All electrons are taken to have one mean free path λ, which isn't calculated. Correlations that make electrons heavier are left out.", "These are the figures of the magnetic order that is given, and can change much with that order.", "The remaining notes are on the crystal's structure and ground state.", "Nearly all the compounds of Fr from which the hull is built are copies of like elements' compounds, so a missing competing phase is likelier than usual.", "Without a U, r²SCAN can turn an insulating oxide or halide with moments into a metal.", "r²SCAN can give a metal moments that are too large, or that the real one lacks, and can choose the wrong order."], "values": {"plasma_frequency_eV": 0.74, "rms_fermi_velocity_1e5_m_per_s": 0.77, "resistivity_times_mean_free_path_1e-16_ohm_m2": 74.3, "lowest_plasma_frequency_eV": 0.71, "highest_plasma_frequency_eV": 0.8, "resistivity_times_mean_free_path_along_best_axis_1e-16_ohm_m2": 61.7, "resistivity_times_mean_free_path_along_worst_axis_1e-16_ohm_m2": 82.8, "spin_polarisation_of_current_percent": 100}, "structure": {"cell": {"a": 5.885, "c": 21.353}, "sites": [["Fr", "3a", 0, 0, 0], ["Ru", "6c", 0, 0, 0.2295], ["O", "6c", 0, 0, 0.1495], ["O", "18h", 0.1564, 0.8436, 0.2574]], "relaxed_in": "r²SCAN", "starting_structure": "a guess, made by putting other elements into another crystal's structure, with its cell estimated from like compounds, by learned potentials and a fit to DFT's volumes"}, "ground_state": {"method": "r²SCAN", "program": "dft", "energy_above_hull_meV_per_atom": 25, "magnetic_order": "ferromagnetic"}, "notes_on_the_results": {"notes": ["The plasma frequency is 0.71 eV in the ab plane and 0.80 along c, with a root mean square of 0.74.", "The resistivity times λ is 82.8 × 10⁻¹⁶ Ω m² in the ab plane and 61.7 along c, with a harmonic mean of 74.3.", "The mean plasma frequency is 0.74 eV for the majority spin and 0.00 eV for the minority spin, which add in squares. In these sums the two spins have 0.69 and 0.00 states per eV and atom. With one relaxation time, the current's spin polarisation is 100%, in favour of the majority spin.", "The remaining notes are on the crystal's structure and ground state.", "The crystal's relaxation began in space group C2/m with 11 atoms in the primitive cell, and ended within 0.03 Å of the higher symmetry of space group R-3m.", "The ground state's Fermi level lies about 0.2 eV above a gap of about 2.6 eV, with 1 electron between them for every 11 atoms."]}, "run_times": {"this_property": ["r²SCAN single point with band energies, 5 runs (11 atoms, 576 k-points, spin-polarised): from 39 s to 2.1 min (both of those: bands at 320 k-points) on 16 vCPUs, summing to 6.3 min.", "BoltzTraP2, band interpolation and Boltzmann transport, 3 runs (11 atoms): from 3 s (6 bands, 114 irreducible k-points) to 5 s (7 bands, 753 irreducible k-points) on 4 vCPUs (AMD EPYC), summing to 11 s.", "Together these used 1.7 vCPU-hours."]}}